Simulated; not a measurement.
{"formula": "Ti6Sn2C", "space_group": "P-3m1", "property": "Bader charges", "method": {"name": "r²SCAN, with Bader's analysis of the density", "program": "our DFT code", "known_error": "In our tests on over 100 crystals, our DFT code's and VASP's mean charges of an element differed by 0.01 e in the median, and by about 0.3 e at most, in perchlorates, where our DFT code's match a calculation with all the electrons."}, "notes": ["A Bader charge is not an oxidation state: in a salt it's usually smaller, and in an alloy it also counts how the atoms share the space.", "Our own script averages the atoms' charges, and gives any maximum of the density on a bond between two like atoms of a non-metal or metalloid to those atoms.", "Electrons between the atoms, as in an electride, count as an atom's unless the density has a maximum there.", "The values leave out spin–orbit coupling."], "caution": "The crystal's structure or ground state is in some doubt; see the notes after the results.", "values": {"mean_charges_e": {"Ti": 0.92, "Sn": -1.67, "C": -2.16}, "mean_basin_volumes_Å3": {"Ti": 12.9, "Sn": 28.9, "C": 13.1}}, "structure": {"cell": {"a": 5.928, "c": 4.868}, "sites": [["Ti", "6i", 0.1647, 0.8353, 0.2561], ["Sn", "2d", "1/3", "2/3", 0.7549], ["C", "1a", 0, 0, 0]], "relaxed_in": "r²SCAN", "starting_structure": "a guess, made by putting other elements into another crystal's structure, and relaxing or resizing it with learned potentials"}, "ground_state": {"method": "r²SCAN", "program": "our DFT code", "energy_above_hull_meV_per_atom": 7, "magnetic_order": "antiferromagnetic", "kind_of_order_is_decided_in_this_method": false}, "notes_on_the_results": {"notes": ["The remaining notes are on the crystal's structure and ground state.", "Learned potentials relaxed some other structures of this formula and put them higher, and DFT didn't calculate them, so one may still be lower.", "The magnetic order is undecided, since the lowest states are too close to rank with confidence. DFT often gives a metal weak moments that the real one lacks, so this one's may not be real."]}, "run_times": {"this_property": ["Our DFT code, r²SCAN single point with Bader charges (9 atoms, 750 k-points, spin-polarised): 46 s on 16 vCPUs (AMD EPYC)."]}}